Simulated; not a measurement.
{"title": "Ordered monolayers of R–PO(OH)₂ (R = benzyl) on bare wurtzite ZnO(10-10)", "method": "Plane-wave PAW DFT in VASP 6.6.1, at 0 K with no vibrations. rev-vdW-DF2 relaxed the structures, and r²SCAN+rVV10, optB88-vdW and BEEF-vdW are single points on those. The three vdW-DFs use VASP's recommended PAW datasets at 500 eV, and r²SCAN+rVV10 harder ones at 600 eV. The single points have real-space projectors, a dipole correction and on a metal a finer mesh of k-points than the relaxations. Smearing is Gaussian, of 0.15 eV on a metal and otherwise 0.03, and energies are extrapolated to none. At each density, rigid molecules with extended chains were packed from random starts, the learned potential PET-MAD-S with D3 relaxed and varied the best of those, and DFT relaxed the lowest few. The free molecule is the lowest of up to four conformers, with its chain extended. A second search on the potential began from the lowest arrangements of the heads and their protons that it had found with ethyl tails.", "known_errors": "This kind of calculation missed our marks against measured monolayers, each of which was compared at its measured density, or else at the one with the lowest energy per molecule. For 33 layers the change of work function was off by 0.5 to 0.6 eV (69 to 87%, by the functional), mostly too negative, which is about as poor as guessing one value. Only 8 of those were measured from a clean face, and there rev-vdW-DF2 was off by 0.4 eV (56%). The tilts of 22 were off by 23° (109%), mostly too large. The thicknesses of 13 were off by 18%, and the densities of 18 by 19%, both mostly too small. The energies are unchecked. A second, harder search of 55 random layers found a packing over 0.1 eV lower for 3 of them, by up to 0.3 eV (16%). It moved their changes of work function, which depend strongly on the packing, by about 0.14 eV (12%) on average, and by up to 1.6 eV. Finer k-points moved 16 layers' energies by at most 0.02 eV (0.3% on average). The layer is a perfect crystal with at most three molecules in its cell, on a flat face. So small a cell can space the heads unevenly, which overstates a layer's crowding. A real layer has disordered chains, domains and pinholes, and may rebuild the face, as thiolates do on Cu, Ag and Au by binding adatoms. The search started from the stated form of the head, with acidic protons free to move, so another form may be lower. No barrier to forming the layer, or to its falling apart, was calculated. The energies leave out the entropy that a gas loses on binding, and any solvent, so they don't by themselves say which density forms. ", "face": {"name": "bare wurtzite ZnO(10-10)", "made": "The slab was cut from the bulk crystal, with 4 bilayers, of which the lowest 2 are held. Its back is bare and relaxed. It keeps the lattice constants of r²SCAN+rVV10, and was relaxed again in each layer's own cell."}, "molecule": {"formula": "C₇H₉O₃P", "smiles": "OP(=O)(O)Cc1ccccc1", "R": "benzyl"}, "equation": "R–PO(OH)₂ → RPO₃H* + H*", "notation": "* marks what is on the face, and a negative energy is downhill from the clean face and the gas. The H* is on one of the face's anions. A tilt is from the face's normal, and the thickness runs from the clean face's highest atom to each molecule's highest, both other than H, and is averaged over the cell's molecules. The change of work function is that of the vacuum level over the face, against that under the slab. It leaves out band bending.", "layers": [{"molecules_per_nm²": 3.98, "area_per_molecule_Å²": 25.1, "molecules_in_the_cell": 2, "k_points": "2×3", "energy_of_the_equation_per_molecule_eV": {"rev-vdW-DF2": -3.25, "r²SCAN+rVV10": -3.57, "optB88-vdW": -3.58, "BEEF-vdW": -2.72}, "energy_per_area_in_rev-vdW-DF2_eV_per_nm²": -12.9, "change_of_work_function_eV": {"rev-vdW-DF2": -0.04, "r²SCAN+rVV10": 0.08, "optB88-vdW": -0.04, "BEEF-vdW": 0.11}, "tilt_of_each_tail_degrees": [46, 50], "thickness_Å": 7.2, "each_molecule's_bonds_to_the_face_Å": ["O–Zn 1.93, O–Zn 2.11", "O–Zn 2.00, O–Zn 2.08"], "packings_relaxed_with_the_potential": 476, "DFT's_other_packings_above_it_eV_per_molecule": [0.07, 0.08], "notes_on_the_results": {"doubts": ["Protons moved as it relaxed. In each cell the molecules have given 3 to the face, where by the equation they give 2. The values are of the relaxed structure."]}}, {"molecules_per_nm²": 2.98, "area_per_molecule_Å²": 33.5, "molecules_in_the_cell": 1, "k_points": "3×3", "energy_of_the_equation_per_molecule_eV": {"rev-vdW-DF2": -3.64, "r²SCAN+rVV10": -3.98, "optB88-vdW": -3.95, "BEEF-vdW": -3.22}, "energy_per_area_in_rev-vdW-DF2_eV_per_nm²": -10.9, "change_of_work_function_eV": {"rev-vdW-DF2": -0.33, "r²SCAN+rVV10": -0.24, "optB88-vdW": -0.33, "BEEF-vdW": -0.23}, "tilt_of_each_tail_degrees": [67], "thickness_Å": 6.3, "each_molecule's_bonds_to_the_face_Å": ["O–Zn 1.95, O–Zn 1.96"], "packings_relaxed_with_the_potential": 240, "DFT's_other_packings_above_it_eV_per_molecule": [0.02, 0.06]}, {"molecules_per_nm²": 2.39, "area_per_molecule_Å²": 41.9, "molecules_in_the_cell": 2, "k_points": "2×2", "energy_of_the_equation_per_molecule_eV": {"rev-vdW-DF2": -3.87, "r²SCAN+rVV10": -4.27, "optB88-vdW": -4.18, "BEEF-vdW": -3.35}, "energy_per_area_in_rev-vdW-DF2_eV_per_nm²": -9.2, "change_of_work_function_eV": {"rev-vdW-DF2": -0.62, "r²SCAN+rVV10": -0.56, "optB88-vdW": -0.62, "BEEF-vdW": -0.5}, "tilt_of_each_tail_degrees": [55, 110], "thickness_Å": 5.2, "each_molecule's_bonds_to_the_face_Å": ["O–Zn 1.96, O–Zn 2.01", "O–Zn 1.93, O–Zn 2.00"], "packings_relaxed_with_the_potential": 479, "DFT's_other_packings_above_it_eV_per_molecule": [0.08, 0.15], "notes_on_the_results": {"doubts": ["Protons moved as it relaxed. In each cell the molecules have given 3 to the face, where by the equation they give 2. The values are of the relaxed structure."]}}], "between_the_densities": {"molecules_per_nm²_with_the_lowest_energy_per_molecule": {"rev-vdW-DF2": 2.39, "r²SCAN+rVV10": 2.39, "optB88-vdW": 2.39, "BEEF-vdW": 2.39}, "one_density_is_within_0.05_eV_of_the_lowest_in_every_method": true, "energy_of_each_added_molecule_eV": {"from 2.39 to 2.98 per nm²": {"rev-vdW-DF2": -2.7, "r²SCAN+rVV10": -2.8, "optB88-vdW": -3.0, "BEEF-vdW": -2.7}, "from 2.98 to 3.98 per nm²": {"rev-vdW-DF2": -2.1, "r²SCAN+rVV10": -2.3, "optB88-vdW": -2.5, "BEEF-vdW": -1.2}}, "note": "An added molecule's energy is a small difference between two layers, which magnifies their errors several times."}, "structure_of_one_layer": {"molecules_per_nm²": 3.98, "cell_Å": [[-6.451, 5.196, 0.0], [-3.226, -5.196, 0.0], [0.0, 0.0, 36.0]], "atoms_Å": ["Zn -8.07 0.16 1.34 held", "O -4.84 1.97 1.00 held", "Zn -3.23 2.58 1.82 held", "O -6.46 -0.66 1.96 held", "Zn -6.45 5.18 3.88 held", "O -6.45 1.94 3.77 held", "Zn -4.84 2.56 4.68 held", "O -8.06 -0.67 4.76 held", "Zn -8.06 -0.03 6.64", "O -4.86 1.95 6.60", "Zn -6.47 2.56 7.61", "O -6.45 4.55 7.60", "Zn -6.40 0.06 9.40", "O -6.52 2.01 9.51", "Zn -4.85 2.53 10.49", "O -8.02 -0.67 10.32", "Zn -4.84 0.16 1.34 held", "O -4.84 -3.22 1.00 held", "Zn -3.23 -2.62 1.82 held", "O -3.23 -0.66 1.96 held", "Zn -6.45 -0.02 3.88 held", "O -3.22 1.94 3.77 held", "Zn -4.84 -2.64 4.68 held", "O -4.84 -0.67 4.76 held", "Zn -4.82 -0.03 6.64", "O -4.83 -3.24 6.61", "Zn -3.24 2.54 7.58", "O -6.44 -0.66 7.58", "Zn -3.23 -0.08 9.51", "O -3.28 1.90 9.47", "Zn -4.87 -2.70 10.45", "O -4.87 -0.72 10.40", "Zn -1.62 0.16 1.34 held", "O -8.07 1.97 1.00 held", "Zn -6.45 2.58 1.82 held", "O -6.46 4.54 1.96 held", "Zn -3.23 -0.02 3.88 held", "O -3.22 -3.26 3.77 held", "Zn -8.06 2.56 4.68 held", "O -1.61 -0.67 4.76 held", "Zn -1.62 -0.02 6.64", "O -8.07 1.95 6.59", "Zn -3.21 -2.66 7.61", "O -3.22 -0.66 7.62", "Zn -6.46 5.18 9.45", "O -3.20 -3.25 9.51", "Zn -1.66 -2.75 10.81", "O -1.58 -0.71 10.47", "O -5.27 2.50 12.37", "P -5.96 1.23 12.91", "O -5.11 -0.04 12.76", "O -7.35 1.04 12.17", "C -6.41 1.49 14.65", "C -5.34 1.94 15.61", "C -4.76 1.04 16.51", "C -3.91 1.48 17.53", "C -3.64 2.85 17.66", "C -4.19 3.75 16.75", "C -5.01 3.30 15.72", "H -4.93 -0.41 11.47", "H -6.85 0.54 14.97", "H -7.22 2.24 14.62", "H -4.99 -0.03 16.44", "H -3.47 0.76 18.22", "H -2.99 3.21 18.47", "H -4.00 4.82 16.87", "H -5.45 4.01 15.01", "O -1.86 1.41 12.11", "P -0.71 1.88 13.05", "O 0.20 2.87 12.31", "O 0.13 0.59 13.50", "C -1.41 2.58 14.55", "C -0.34 2.98 15.54", "C -0.25 2.36 16.79", "C 0.77 2.70 17.68", "C 1.71 3.67 17.33", "C 1.61 4.31 16.09", "C 0.59 3.98 15.20", "H 1.05 0.65 13.09", "H -2.12 1.85 14.97", "H -2.00 3.45 14.20", "H -0.98 1.61 17.07", "H 0.84 2.20 18.65", "H 2.53 3.92 18.01", "H 2.35 5.06 15.80", "H 0.51 4.48 14.24", "H -1.65 -0.18 11.32", "H -7.86 -0.25 11.22"]}, "run_times": ["rev-vdW-DF2 relaxation of a molecule in VASP, with the learned potential PET-MAD-S choosing the steps, 4 runs (20 atoms): 367 to 584 s each on 32 vCPUs (AMD EPYC).", "single points of a molecule in VASP, in rev-vdW-DF2, optB88-vdW, BEEF-vdW (20 atoms): 721 s on 32 vCPUs (AMD EPYC).", "single points of a molecule in VASP, in r²SCAN+rVV10 (20 atoms): 303 s on 32 vCPUs (AMD EPYC).", "search over packings with the learned potential PET-MAD-S and D3, 20 runs (74 to 120 atoms): 765 to 1,588 s each on 32 vCPUs (AMD EPYC, Intel Xeon).", "rev-vdW-DF2 relaxation in VASP, with the learned potential PET-MAD-S choosing the steps, 13 runs (52 to 120 atoms): 280 to 9,238 s each on 32 vCPUs (AMD EPYC, Intel Xeon).", "rev-vdW-DF2 relaxation in VASP, with the learned potential PET-MAD-S choosing the steps, 5 runs (32 to 48 atoms): 710 to 2,191 s each on 16 vCPUs (AMD EPYC, Intel Xeon).", "single points in VASP, in rev-vdW-DF2, optB88-vdW, BEEF-vdW, 4 runs (52 to 120 atoms): 461 to 1,756 s each on 32 vCPUs (AMD EPYC, Intel Xeon).", "single points in VASP, in r²SCAN+rVV10, 6 runs (32 to 120 atoms): 328 to 1,917 s each on 32 vCPUs (AMD EPYC).", "single points in VASP, in rev-vdW-DF2, with spin, 3 runs (52 to 120 atoms): 199 to 1,160 s each on 32 vCPUs (AMD EPYC).", "single points in VASP, in rev-vdW-DF2, optB88-vdW, BEEF-vdW, 2 runs (32 to 48 atoms): 625 to 1,126 s each on 16 vCPUs (AMD EPYC).", "search over packings with the learned potential PET-MAD-S and D3, 10 runs (45 to 52 atoms): 221 to 371 s each on 16 vCPUs (AMD EPYC, Intel Xeon)."]}